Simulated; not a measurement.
{"formula": "La2AuSn3", "space_group": "Fmmm", "property": "plasma frequency and Fermi velocity", "method": {"name": "r²SCAN", "program": "The DFT code and BoltzTraP2 26.3.1", "known_error": "In our tests on 28 metals, its plasma frequencies missed the measured ones by 13% in the median and were mostly too high, most of all in the magnets Fe and FeSn, at 1.7 and 2.6 times the measured."}, "notes": ["BoltzTraP2 interpolated the bands from 724 irreducible k-points. The sums over the Fermi surface are at 300 K, without spin–orbit coupling. The plasma frequency is Drude's, unscreened. All electrons are taken to have one mean free path λ, which isn't calculated. Correlations that make electrons heavier are left out."], "structure": {"cell": {"a": 9.465, "b": 8.844, "c": 16.313}, "sites": [["La", "8f", 0.25, 0.25, 0.25], ["La", "8h", 0, 0.2436, 0], ["Au", "8i", 0, 0, 0.3297], ["Sn", "8i", 0, 0, 0.1677], ["Sn", "16n", 0.2626, 0, 0.0855]], "relaxed_in": "r²SCAN", "starting_structure": "a guess, made by putting other elements into a known structure and scaling its cell"}, "values": {"plasma_frequency_eV": 2.64, "rms_fermi_velocity_1e5_m_per_s": 4.28, "resistivity_times_mean_free_path_1e-16_ohm_m2": 33.4, "lowest_plasma_frequency_eV": 2.24, "highest_plasma_frequency_eV": 3.0, "resistivity_times_mean_free_path_along_best_axis_1e-16_ohm_m2": 28.1, "resistivity_times_mean_free_path_along_worst_axis_1e-16_ohm_m2": 37.8}, "ground_state": {"method": "r²SCAN", "program": "dft", "energy_above_hull_meV_per_atom": 64, "magnetic_order": "none"}, "notes_on_the_results": {"notes": ["The plasma frequency is 3.00 eV along a, 2.61 along c and 2.24 along b, with a root mean square of 2.64. On their own k-mesh, these sums have 0.41 states per eV and atom at the Fermi level.", "The resistivity times λ is 28.1 × 10⁻¹⁶ Ω m² along a, 36.1 along c and 37.8 along b, with a harmonic mean of 33.4."]}, "run_times": {"this_property": ["r²SCAN single point with band energies, 7 runs (12 atoms, 147 k-points): from 16 s (bands at 50 k-points) to 60 s (bands at 724 k-points) on 16 vCPUs (AMD EPYC), summing to 5.0 min.", "BoltzTraP2, band interpolation and Boltzmann transport, 4 runs (12 atoms, 6 bands): from 3 s (50 irreducible k-points) to 5 s (724 irreducible k-points) on 4 vCPUs (Intel Xeon), summing to 16 s.", "Together these used 80 vCPU-minutes."]}}